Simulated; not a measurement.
{"series": "Pairs of Li on a site of Ga with a defect on a site of Ga in β-Ga2O3, at the charge +1", "what_changes": "the partner", "about": "These values are gathered from the members' own records, and the series may have further members that aren't given here. A pair of members is compared in the methods that have both. The methods disagree on it if two put it in opposite orders, each by more than any stated margin, and it's otherwise too close to tell if one is within that margin. Signs are counted likewise. A percentage is null where the mean size is within the margin. Agreement between methods doesn't show that they're right.", "quantities": [{"quantity": "the relaxation volume with the Fermi level tied to the conduction band's edge, in Å³", "methods_and_checks": ["Plane-wave PAW DFT, from supercells' stresses, with each method on its own lattice. Against measurements, and as a share of their mean size, HSE06 missed the volumes of 12 dopants in Si, Ge, GaAs and diamond by 20% on average, the pressure shifts of 16 levels in Si, Ge, GaAs and InP by 19%, and the traceless dipoles of 6 defects in Si and diamond by 26%, with every clear sign right. Most of those levels' shifts are largely the band's own. No other host was checked, and so no oxide or nitride."], "members": [{"member": "Hf on a site of Ga", "HSE06": 17.7, "DD-r²SCAN": 17.5, "r²SCAN": 16.6, "HSEsol": 17.1}, {"member": "Si on a site of Ga", "HSE06": 5.2, "DD-r²SCAN": 5.0, "r²SCAN": 4.3}, {"member": "Sn on a site of Ga", "HSE06": 16.3, "DD-r²SCAN": 15.9, "r²SCAN": 15.3, "HSEsol": 15.8}, {"member": "Ti on a site of Ga", "HSE06": 12.1, "DD-r²SCAN": 12.0, "r²SCAN": 11.5}, {"member": "Zr on a site of Ga", "HSE06": 18.1, "DD-r²SCAN": 18.0, "r²SCAN": 17.3}], "agreement": {"margin": 0.7, "all methods": {"on_each_member's_sign": {"agree": 5, "disagree": 0}, "on_each_pair's_order": {"agree": 9, "disagree": 0, "too_close_to_tell": 1}}, "DD-r²SCAN against HSE06": {"on_each_member's_sign": {"agree": 5, "disagree": 0}, "on_each_pair's_order": {"agree": 9, "disagree": 0, "too_close_to_tell": 1}, "mean_difference": -0.2, "mean_absolute_difference_as_percent_of_the_mean_size": 1.4, "mean_absolute_difference_in_changes_between_members_as_percent_of_their_mean_size": 2.2}, "r²SCAN against HSE06": {"on_each_member's_sign": {"agree": 5, "disagree": 0}, "on_each_pair's_order": {"agree": 9, "disagree": 0, "too_close_to_tell": 1}, "mean_difference": -0.88, "mean_absolute_difference_as_percent_of_the_mean_size": 6.3, "mean_absolute_difference_in_changes_between_members_as_percent_of_their_mean_size": 3.8}, "HSEsol against HSE06": {"on_each_member's_sign": {"agree": 2, "disagree": 0}, "on_each_pair's_order": {"agree": 1, "disagree": 0}, "mean_difference": -0.55, "mean_absolute_difference_as_percent_of_the_mean_size": 3.2, "mean_absolute_difference_in_changes_between_members_as_percent_of_their_mean_size": 7.1}}}]}